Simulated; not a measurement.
{"title": "P dissolved in Pd₂Si, between its sites and at its vacancies", "series": ["Light impurities in Pd₂Si, at Pd vacancies", "Light impurities in Pd₂Si, at Si vacancies", "Light impurities in Pd₂Si, between the sites", "P in silicides, at vacancies", "P in silicides, between the sites"], "method": "Plane-wave PAW DFT in VASP 6.6.1, in a neutral periodic cell of the ideal crystal, of fixed size, with no spin–orbit coupling. The supercells have no spin, though PBEsol tested the guest's main structures for a moment. The learned potentials PET-OMat-S 1.0 and PET-MAD-S 1.6 proposed structures and shaped the optimiser's steps, and give none of the values. r²SCAN relaxed them with quicker settings: a coarse 2×2×2 k-mesh, a smearing of 0.2 eV, a cutoff of 400 eV, and softer PAW datasets, some with fewer semicore shells. Those also gave the guest's force constants, by central differences with the host held still. Its final energies are single points at 500 eV, with the recommended or harder datasets, on a 5×5×4 mesh in the coarse mesh's density (Harris's energy), extrapolated from a smearing of 0.1 eV to none. For those each structure was given any symmetry that it had within 0.1 Å, and stretched to those datasets' lattice, which was relaxed at 800 eV. r²SCAN+rVV10, PBEsol and RPBE gave single points at those structures on the coarse mesh, stretched to each one's own lattice (for r²SCAN+rVV10 only to first order, by the pressure), and take r²SCAN's correction for the mesh and its force constants. Each relaxed its own gases and elements.", "search": "Each potential relaxed the guest from starts all over the crystal and within 2.8 Å of each vacancy, and shook the lowest forms. Forms with a neighbour of another element in the vacancy, and the guest at that neighbour's site, were also sought. r²SCAN screened the unlike low ones by single points, and relaxed the likeliest. A lower form can be missed, and the guest meets no other defect or guest. Twenty random cases were searched again, harder and from another seed but with the same potentials. They gave no lower interstitial, and one trap that was 0.04 eV lower. ", "definitions": "A solution energy is that of putting one guest atom in the crystal, in the lowest form found, and is positive where that costs energy. It's static unless it has the zero-point energies, of the guest and the gas alone. At a vacancy the guest may take the empty site or lie beside it, and the removed atom joins its own pure element (face-centred cubic Pd; diamond-cubic Si), so those energies are lower in a crystal that is poor in that element, and the sites are not for one equilibrium. A binding energy is that gained when an interstitial guest meets a vacancy that is already there. A solubility is the guests per host atom in equilibrium with 1 bar of each named gas, for an ideal gas and guests that don't meet. Above about −2 it only says how far the guest's activity must fall for the solution to be dilute, and any compound that the guest forms with the host would cap it. Values at a temperature count the guest's own harmonic vibrations and its equivalent places, but not the host's vibrations, expansion, melting or changes of phase, which can be worth a decade or two. A relaxation volume is the defect's swelling of the crystal at a fixed shape: the rise in the cell's pressure times its volume, over the bulk modulus for an even scaling of the perfect crystal. A free crystal's can differ much where the crystal is anisotropic or its atoms shift under pressure, and a small one even in sign. The strain energy is roughly what the even swelling would release, and hasn't been taken off.", "known_errors": "We found no sound measurement for this sort of guest and host, so these values are unchecked. In tests, a still finer mesh moved solution and binding energies by up to 0.07 eV (6%) in eight cases, harder datasets at 600 eV by up to 0.04 eV (1%) in six, and a self-consistent density moved five solution energies by up to 0.03 eV (1%). Seventeen metals' vacancies were within 3% of a second program's. The fine mesh's own correction can be 0.6 eV (20 to 60%), so the other methods, which borrow it, aren't wholly independent. The cell's size wasn't tested. Relaxation volumes come from the coarse mesh, and were up to 12% off for five interstitials, and probably about 20% for copper's vacancy, though one doubtful test gave 50%.", "host": {"name": "Pd₂Si", "structure": "Fe₂P type", "space_group": "P-62m (189)", "r²SCAN lattice constants, Å": [6.475, 6.475, 3.509], "r²SCAN bulk modulus, under a uniform stretch with no relaxation, GPa": 197, "supercell": "108 sites, about 11 Å or more from their images", "formation energy, eV per atom": {"r²SCAN": -0.69, "r²SCAN+rVV10": -0.7, "PBEsol": -0.76, "RPBE": -0.66}, "r²SCAN mean Bader charges, e": {"Pd": -0.39, "Si": 0.77}}, "forms": {"as an interstitial": {"solution energy, eV": {"from P₂ gas": {"static": {"r²SCAN": -0.39, "r²SCAN+rVV10": -0.56, "PBEsol": -0.64, "RPBE": -0.13}, "with zero-point energies": {"r²SCAN": -0.37, "r²SCAN+rVV10": -0.53, "PBEsol": -0.62, "RPBE": -0.11}}, "from PH₃, leaving H₂": {"static": {"r²SCAN": 0.59, "r²SCAN+rVV10": 0.42, "PBEsol": 0.43, "RPBE": 0.67}, "with zero-point energies": {"r²SCAN": 0.39, "r²SCAN+rVV10": 0.23, "PBEsol": 0.24, "RPBE": 0.49}}}, "agreement": "r²SCAN, r²SCAN+rVV10, PBEsol and RPBE put the static solution energy from P₂ gas from -0.64 to -0.13 eV, a spread of 131% of r²SCAN's value.", "log₁₀ of the solubility in this form": {"under P₂": {"100 °C": {"r²SCAN": 0.6, "r²SCAN+rVV10": 2.8, "PBEsol": 4.0, "RPBE": -2.9}, "400 °C": {"r²SCAN": -1.5, "r²SCAN+rVV10": -0.3, "PBEsol": 0.3, "RPBE": -3.5}, "800 °C": {"r²SCAN": -2.5, "r²SCAN+rVV10": -1.7, "PBEsol": -1.3, "RPBE": -3.7}}, "under PH₃ and H₂": {"100 °C": {"r²SCAN": -5.7, "r²SCAN+rVV10": -3.5, "PBEsol": -3.7, "RPBE": -7.1}, "400 °C": {"r²SCAN": -2.6, "r²SCAN+rVV10": -1.4, "PBEsol": -1.5, "RPBE": -3.4}, "800 °C": {"r²SCAN": -1.0, "r²SCAN+rVV10": -0.3, "PBEsol": -0.3, "RPBE": -1.5}}}, "r²SCAN's lowest form": {"form": "The guest lies 1.52 Å from the nearest site, which is one of Si. Site with no atom of its own within 0.7 Å: Si (1.5 Å from the guest). An atom of Si (2.8 Å from the guest) lies off the sites, or shares one.", "guest's nearest atoms' distances, Å": {"Pd": [2.31, 2.31, 2.31, 2.69, 2.69, 2.69], "Si": [2.54, 2.84]}, "guest's Bader charge, e": -0.14, "guest's Bader volume, Å³": 13.8, "quanta of the guest's vibrations, meV": [14, 39, 39], "relaxation volume, Å³": 16.0, "strain energy of the fixed cell, eV": 0.1, "atoms around the guest (x y z from it, Å)": "Pd -0.70 -2.19 -0.25; Pd -1.55 1.70 -0.25; Pd 2.25 0.49 -0.25; Si 0.00 0.00 -2.54; Pd -2.18 -0.40 1.53; Pd 1.44 -1.69 1.53; Pd 0.74 2.09 1.53; Si 0.00 0.00 2.84; Pd -2.32 -0.41 -1.99; Pd 1.51 -1.80 -1.99; Pd 0.81 2.21 -1.99"}, "other low forms": [{"static energy over that form, eV": {"r²SCAN": 0.0, "r²SCAN+rVV10": -0.01, "PBEsol": 0.0, "RPBE": 0.01}, "in r²SCAN": {"form": "The guest is on a site of Si, 0.55 Å from its centre. Site with no atom of its own within 0.7 Å: Si (4.1 Å from the guest). An atom of Si (2.5 Å from the guest) lies off the sites, or shares one. An atom of Si (5.3 Å from the guest) lies off the sites, or shares one.", "guest's nearest atoms' distances, Å": {"Pd": [2.38, 2.38, 2.38, 2.44, 2.44, 2.44], "Si": [2.54]}, "guest's Bader charge, e": -0.09, "guest's Bader volume, Å³": 13.2, "quanta of the guest's vibrations, meV": [21, 39, 39], "relaxation volume, Å³": 15.6, "strain energy of the fixed cell, eV": 0.1, "atoms around the guest (x y z from it, Å)": "Pd -2.28 0.41 0.56; Pd 1.49 1.77 0.56; Pd 0.78 -2.18 0.56; Pd -0.70 1.98 -1.25; Pd -1.37 -1.60 -1.25; Pd 2.06 -0.39 -1.25; Si 0.00 0.00 2.54; Si 0.00 0.00 -3.14; Pd -0.71 2.23 2.29; Pd -1.58 -1.73 2.29; Pd 2.29 -0.50 2.29"}}, {"static energy over that form, eV": {"r²SCAN": 0.02, "r²SCAN+rVV10": 0.02, "PBEsol": 0.02, "RPBE": 0.01}, "in r²SCAN": {"form": "The guest lies 1.75 Å from the nearest site, which is one of Si. Sites with no atom of their own within 0.7 Å: Si (1.8 Å from the guest), Si (1.8 Å from the guest). An atom of Si (2.7 Å from the guest) lies off the sites, or shares one. An atom of Si (2.7 Å from the guest) lies off the sites, or shares one.", "guest's nearest atoms' distances, Å": {"Pd": [2.31, 2.31, 2.31, 2.89, 2.89, 2.89, 2.89, 2.89, 2.89], "Si": [2.67, 2.67]}, "guest's Bader charge, e": -0.14, "guest's Bader volume, Å³": 13.9, "quanta of the guest's vibrations, meV": [9, 39, 39], "relaxation volume, Å³": 16.2, "strain energy of the fixed cell, eV": 0.11, "atoms around the guest (x y z from it, Å)": "Pd -0.70 2.20 0.00; Pd -1.55 -1.70 0.00; Pd 2.25 -0.49 0.00; Si 0.00 0.00 2.67; Si 0.00 0.00 -2.67; Pd -2.25 0.41 1.76; Pd 1.48 1.75 1.76; Pd 0.77 -2.15 1.76; Pd -2.25 0.41 -1.76; Pd 1.48 1.75 -1.76; Pd 0.77 -2.15 -1.76"}}]}, "at the Pd vacancy": {"site": "Pd has 2 kinds of site, and its lowest vacancy found is on the Wyckoff site 3g with or without the guest.", "lone vacancy's formation energy, eV": {"r²SCAN": 1.56, "r²SCAN+rVV10": 1.7, "PBEsol": 1.72, "RPBE": 1.45}, "solution energy, with the making of the vacancy, eV": {"from P₂ gas": {"static": {"r²SCAN": 0.99, "r²SCAN+rVV10": 0.92, "PBEsol": 0.86, "RPBE": 1.15}, "with zero-point energies": {"r²SCAN": 1.01, "r²SCAN+rVV10": 0.94, "PBEsol": 0.87, "RPBE": 1.16}}, "from PH₃, leaving H₂": {"static": {"r²SCAN": 1.97, "r²SCAN+rVV10": 1.9, "PBEsol": 1.93, "RPBE": 1.95}, "with zero-point energies": {"r²SCAN": 1.76, "r²SCAN+rVV10": 1.7, "PBEsol": 1.73, "RPBE": 1.76}}}, "binding energy, eV": {"static": {"r²SCAN": 0.18, "r²SCAN+rVV10": 0.23, "PBEsol": 0.22, "RPBE": 0.17}, "with zero-point energies": {"r²SCAN": 0.19, "r²SCAN+rVV10": 0.24, "PBEsol": 0.23, "RPBE": 0.18}}, "agreement": "r²SCAN, r²SCAN+rVV10, PBEsol and RPBE put the static binding energy from 0.17 to 0.23 eV, a spread of 33% of r²SCAN's value.", "log₁₀ of the vacancies per host atom that would trap half of the guests": {"100 °C": {"r²SCAN": -2.9, "r²SCAN+rVV10": -3.6, "PBEsol": -3.5, "RPBE": -2.8}, "400 °C": {"r²SCAN": -1.8, "r²SCAN+rVV10": -2.1, "PBEsol": -2.1, "RPBE": -1.7}, "800 °C": {"r²SCAN": -1.3, "r²SCAN+rVV10": -1.5, "PBEsol": -1.5, "RPBE": -1.2}}, "in r²SCAN": {"form": "The guest lies 1.76 Å from the nearest site, which is one of Si. Sites with no atom of their own within 0.7 Å: Si (1.8 Å from the guest), Si (1.8 Å from the guest), Pd (1.8 Å from the guest). An atom of Si (2.5 Å from the guest) lies off the sites, or shares one. An atom of Si (2.5 Å from the guest) lies off the sites, or shares one.", "guest's nearest atoms' distances, Å": {"Pd": [2.36, 2.36, 2.74, 2.74, 2.87, 2.87, 3.03, 3.03], "Si": [2.51, 2.51]}, "guest's Bader charge, e": -0.34, "guest's Bader volume, Å³": 16.6, "quanta of the guest's vibrations, meV": [20, 24, 33], "relaxation volume, Å³": 9.4, "strain energy of the fixed cell, eV": 0.04, "atoms around the guest (x y z from it, Å)": "Pd -1.47 1.85 0.00; Pd 2.26 0.68 0.00; Si 0.00 0.17 2.51; Si 0.00 0.17 -2.51; Pd 1.48 -1.59 1.68; Pd 1.48 -1.59 -1.68; Pd -2.29 -0.22 1.73; Pd -2.29 -0.22 -1.73; Pd 0.81 2.34 1.75; Pd 0.81 2.34 -1.75"}}, "at the Si vacancy": {"site": "Si has 2 kinds of site, and its lowest vacancy found is on the Wyckoff site 2c with or without the guest.", "lone vacancy's formation energy, eV": {"r²SCAN": 2.32, "r²SCAN+rVV10": 2.52, "PBEsol": 2.95, "RPBE": 2.1}, "solution energy, with the making of the vacancy, eV": {"from P₂ gas": {"static": {"r²SCAN": -0.46, "r²SCAN+rVV10": -0.62, "PBEsol": -0.51, "RPBE": -0.05}, "with zero-point energies": {"r²SCAN": -0.44, "r²SCAN+rVV10": -0.6, "PBEsol": -0.49, "RPBE": -0.03}}, "from PH₃, leaving H₂": {"static": {"r²SCAN": 0.52, "r²SCAN+rVV10": 0.36, "PBEsol": 0.56, "RPBE": 0.76}, "with zero-point energies": {"r²SCAN": 0.32, "r²SCAN+rVV10": 0.16, "PBEsol": 0.37, "RPBE": 0.58}}}, "binding energy, eV": {"static": {"r²SCAN": 2.39, "r²SCAN+rVV10": 2.58, "PBEsol": 2.83, "RPBE": 2.01}, "with zero-point energies": {"r²SCAN": 2.39, "r²SCAN+rVV10": 2.58, "PBEsol": 2.83, "RPBE": 2.02}}, "agreement": "r²SCAN, r²SCAN+rVV10, PBEsol and RPBE put the static binding energy from 2.01 to 2.83 eV, a spread of 34% of r²SCAN's value.", "log₁₀ of the vacancies per host atom that would trap half of the guests": {"100 °C": {"r²SCAN": -32.3, "r²SCAN+rVV10": -34.9, "PBEsol": -38.2, "RPBE": -27.3}, "400 °C": {"r²SCAN": -17.9, "r²SCAN+rVV10": -19.3, "PBEsol": -21.2, "RPBE": -15.1}, "800 °C": {"r²SCAN": -11.2, "r²SCAN+rVV10": -12.1, "PBEsol": -13.3, "RPBE": -9.5}}, "in r²SCAN": {"form": "The guest is on a site of Si, 0.0 Å from its centre.", "guest's nearest atoms' distances, Å": {"Pd": [2.35, 2.35, 2.35, 2.71, 2.71, 2.71, 2.71, 2.71, 2.71]}, "guest's Bader charge, e": -0.06, "guest's Bader volume, Å³": 14.0, "quanta of the guest's vibrations, meV": [15, 37, 37], "relaxation volume, Å³": 0.5, "strain energy of the fixed cell, eV": 0.0, "atoms around the guest (x y z from it, Å)": "Pd -2.32 -0.39 0.00; Pd 1.50 -1.81 0.00; Pd 0.82 2.20 0.00; Pd -0.69 -1.92 -1.79; Pd -1.32 1.56 -1.79; Pd 2.01 0.37 -1.79; Pd -0.69 -1.92 1.79; Pd -1.32 1.56 1.79; Pd 2.01 0.37 1.79"}}}, "run_times": ["a perfect crystal, relaxed in r²SCAN in VASP, 4 runs (1 to 9 atoms): 72 to 520 s each on 32 vCPUs (AMD EPYC, Intel Xeon).", "a perfect crystal, relaxed in PBEsol in VASP, 3 runs (1 to 9 atoms): 35 to 534 s each on 32 vCPUs (AMD EPYC, Intel Xeon).", "a perfect crystal, relaxed in RPBE in VASP, 3 runs (1 to 9 atoms): 33 to 388 s each on 32 vCPUs (AMD EPYC, Intel Xeon).", "a perfect crystal, relaxed in r²SCAN+rVV10 in VASP, 3 runs (1 to 9 atoms): 38 to 1,070 s each on 32 vCPUs (AMD EPYC, Intel Xeon).", "a reference gas, relaxed in r²SCAN in VASP, with its vibrations, 3 runs (2 to 4 atoms): 186 to 377 s each on 16 vCPUs (AMD EPYC).", "a reference gas, relaxed in PBEsol in VASP, with its vibrations, 3 runs (2 to 4 atoms): 65 to 195 s each on 16 vCPUs (AMD EPYC, Intel Xeon).", "a reference gas, relaxed in RPBE in VASP, with its vibrations, 3 runs (2 to 4 atoms): 90 to 153 s each on 16 vCPUs (AMD EPYC).", "a reference gas, relaxed in r²SCAN+rVV10 in VASP, with its vibrations, 3 runs (2 to 4 atoms): 446 to 859 s each on 16 vCPUs (AMD EPYC).", "single points in r²SCAN and r²SCAN+rVV10 in VASP, with Bader charges by critic2, and r²SCAN's levels on the fine mesh, 14 runs (107 to 109 atoms): 1,600 to 9,584 s each on 32 vCPUs (AMD EPYC, Intel Xeon).", "a PBEsol single point in VASP, on the coarse mesh, 14 runs (107 to 109 atoms): 371 to 910 s each on 16 vCPUs (AMD EPYC, Intel Xeon).", "a RPBE single point in VASP, on the coarse mesh, 14 runs (107 to 109 atoms): 459 to 1,063 s each on 16 vCPUs (AMD EPYC, Intel Xeon).", "a search for forms and paths with the learned potential PET-OMat-S 1.0, which only proposes structures (109 atoms): 2,455 s on 8 vCPUs (AMD EPYC).", "a search for forms and paths with the learned potential PET-MAD-S 1.6, which only proposes structures (109 atoms): 3,589 s on 8 vCPUs (AMD EPYC).", "the choice of the next runs, with any further paths from the learned potential PET-OMat-S 1.0, 17 runs: 2 to 472 s each on 4 vCPUs (AMD EPYC, Intel Xeon).", "a r²SCAN single point in VASP, to screen a proposed structure, 141 runs (107 to 109 atoms): 340 to 1,326 s each on 16 vCPUs (AMD EPYC, Intel Xeon).", "a r²SCAN relaxation in VASP, with the guest's force constants, 11 runs (108 to 109 atoms): 1,442 to 3,810 s each on 32 vCPUs (AMD EPYC, Intel Xeon).", "a r²SCAN search for a saddle in VASP, with the guest's force constants and a descent to its ends, 11 runs (109 atoms): 1,618 to 24,749 s each on 32 vCPUs (AMD EPYC, Intel Xeon).", "a r²SCAN search for a saddle in VASP, from an elastic band, with the guest's force constants and a descent to its ends (109 atoms): 21,186 s on 32 vCPUs (AMD EPYC).", "PBEsol single points in VASP, with and without spin, 4 runs (108 to 109 atoms): 1,397 to 2,706 s each on 16 vCPUs (AMD EPYC, Intel Xeon).", "a search for single sites' forms with the learned potential PET-MAD-S 1.6, which only proposes structures, 2 runs (107 atoms): 1,439 to 1,622 s each on 4 vCPUs (AMD EPYC).", "a search for single sites' forms with the learned potential PET-OMat-S 1.0, which only proposes structures, 2 runs (107 atoms): 1,088 to 1,209 s each on 4 vCPUs (AMD EPYC).", "a r²SCAN relaxation in VASP, 4 runs (107 atoms): 832 to 959 s each on 32 vCPUs (AMD EPYC, Intel Xeon).", "a search for the guest's forms at a vacancy with the learned potential PET-OMat-S 1.0, which only proposes structures, 4 runs (108 atoms): 182 to 582 s each on 8 vCPUs (AMD EPYC, Intel Xeon).", "a search for the guest's forms at a vacancy with the learned potential PET-MAD-S 1.6, which only proposes structures, 2 runs (108 atoms): 242 to 396 s each on 8 vCPUs (AMD EPYC, Intel Xeon)."]}